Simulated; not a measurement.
{"material": "C2/c Ta₂O₅(100) on R3c BiAlO₃(11-20)", "family": "junctions of semiconductors and insulators", "design": {"substrate": "BiAlO3", "film": "Ta2O5", "fit": 1}, "method": "One abrupt interface between two stoichiometric slabs in vacuum, at 0 K, with the film strained to the substrate. Indices are on the axes of each space group's standard setting. Each crystal was relaxed beforehand in r²SCAN+rVV10 in VASP. The learned potential PET-MAD ranked its faces and endings, and with D3 chose the arrangement, and but for magnetic metals and some other magnets set the film's thinning and inner displacements and each slab's far face, which DFT holds as they are. r²SCAN+rVV10 in our DFT code (PAW, 480 eV, dipole correction) relaxed up to 6 Å on each side of the interface, and the same atoms of each slab alone, for up to three pairs of endings. The values are those of the pair with the highest work of separation less the cost of its two cuts, which is the potential's less what the bare slabs gain in DFT. Band edges are those of the unstrained bulk crystals in HSE06, plus any spin–orbit shift, lined up by the atoms' potentials in each slab's middle, and followed to the interface along any field there. The spin–orbit shifts of BiAlO₃ are HSE06's own, on that build. They're how far the whole zone's edges move, against the mean potential, when the coupling is turned on. The spin–orbit shifts of Ta₂O₅ are from r²SCAN in VASP.", "check_against_measurements": {"summary": "The valence offsets were compared with published measurements on 103 pairs, whatever face was measured, and the conduction offsets on 40, many of them derived from measured gaps. They were 0.91 and 0.93 eV off (root mean square). Half of the valence offsets were within 0.38 eV, but 19 missed by over 1 eV, and the worst by 3.9 eV. Sorted afterwards, those with a face that is said to be made neutral by a partly filled plane, or with a warning of a field, did no better than predicting no change, and those with a gap of over 6 eV were about 1.2 eV off. The work and the dipole are unchecked. About a fifth of the library was added after this comparison: most of its magnets, ordered alloys and semimetals, every crystal of over 24 atoms, and those with Pr, Nd or a noble gas.", "properties": {"valence offset": {"bar": "missed, with a mean error in a change of 0.92 eV, against a bar of 0.35 and 1.76 for predicting no change", "least_change_taken_as_resolved": "0.95 eV"}, "conduction offset": {"bar": "missed, with a mean error in a change of 0.70 eV, against a bar of 0.35 and 1.42 for predicting no change", "least_change_taken_as_resolved": "0.95 eV"}}}, "known_limit": "Our DFT code often warns that a k-mesh, which is shifted off Γ, lacks the crystal's symmetry. For 107 bulk crystals with that warning, the HSE06 gaps were within 0.1 eV of VASP's. Its effect on the slabs is untested.", "warnings": ["This is the B form of Ta₂O₅, which is made under pressure, and not the form of usual films.", "Nothing tests how far the two crystals would react in time, or whether this interface could be grown. Other faces, endings or oxygen contents can give very different values."], "caution": "Some of these results are doubtful; see the notes after them.", "substrate": {"formula": "BiAlO3", "space_group": "R3c", "lattice_lengths_A": [5.351, 5.351, 13.242], "face": "(11-20)", "cells_in_the_ending": 1, "outer_planes_before_relaxing": "O₂, Bi₂Al₂O at 1.4 Å, O at 1.6 Å, O₄ at 2.7 Å (the cut goes through a plane of O₄, and leaves it partly filled, with O₂)", "on_the_relaxed_bare_face": "each element's outermost atom lies at a depth of 0.0 Å for O, 0.9 Å for Bi and 1.4 Å for Al", "hse06_gap_eV": 3.56, "r2scan_rvv10_gap_without_spin_orbit_coupling_eV": 3.33, "spin_orbit_coupling_included": true, "bare_ionisation_energy_eV": null, "bare_electron_affinity_eV": null}, "film": {"formula": "Ta2O5", "space_group": "C2/c", "lattice_lengths_A": [12.798, 4.838, 5.511], "face": "(100)", "cells_in_the_ending": 1, "outer_planes_before_relaxing": "O₂, Ta₂ at 0.8 Å, O₂ at 1.2 Å, O₂ at 2.5 Å", "on_the_relaxed_bare_face": "each element's outermost atom lies at a depth of 0.0 Å for O and 0.9 Å for Ta", "note": "The lattice lengths are the unstrained crystal's, and the bare levels the strained film's.", "hse06_gap_eV": 4.66, "r2scan_rvv10_gap_without_spin_orbit_coupling_eV": 3.68, "spin_orbit_coupling_included": true, "bare_ionisation_energy_eV": 8.82, "bare_electron_affinity_eV": 4.15}, "fit": "3 cells of Ta₂O₅(100) on 2 of BiAlO₃(11-20), with [001] along [1-10-1], in 81.8 Å² and 266 atoms; the film is strained by +4.7% and −2.3% in the plane and −0.6% along its normal", "values": {"valence_offset_eV": -0.53, "conduction_offset_eV": 0.58, "work_of_separation_J_per_m2": null, "shortest_distance_across_A": 1.95, "interface_dipole_eV": null, "alignment": "straddling (type I), with the lower conduction edge in BiAlO₃ and the higher valence edge in BiAlO₃"}, "standard_errors": {"work_of_separation_J_per_m2": null, "valence_offset_eV": 0.02, "conduction_offset_eV": 0.02, "interface_dipole_eV": null, "shortest_distance_across_A": 0.03}, "definitions": {"valence_offset_eV": "The film's valence edge less the substrate's.", "conduction_offset_eV": "The film's conduction edge less the substrate's.", "work_of_separation_J_per_m2": "The energy to part the interface into two relaxed slabs, with the film still strained.", "shortest_distance_across_A": "The shortest distance between an atom of the substrate and one of the film.", "interface_dipole_eV": "How far joining raises the film's levels against the substrate's, from where a common vacuum level puts them.", "standard_errors": "Rough allowances for tied endings, a field in a slab, charge in r²SCAN's bands or a semimetal's gap on the k-mesh. They aren't statistical, and leave out the method's own error."}, "search": ["BiAlO₃ ends, before relaxing and in one cell of its face, in O₂, Bi₂Al₂O at 1.4 Å, O at 1.6 Å, O₄ at 2.7 Å (the cut goes through a plane of O₄, and leaves it partly filled, with O₂)", "Ta₂O₅ ends, before relaxing and in one cell of its face, in O₂, Ta₂ at 0.8 Å, O₂ at 1.2 Å, O₂ at 2.5 Å"], "other_endings": null, "bonding": "shortest distance across 1.95 Å (Ta–O, the film's atom first); contacts within 1.17 times their covalent radii and 0.7 Å of both atoms' shortest: Ta–O 3.7 per nm² at 1.95–2.18 Å, O–Bi 3.7 per nm² at 2.24–2.45 Å", "structure": {"cell_A": [[5.388, 0.0, 0.0], [0.146, 15.187, 0.0], [0.0, 0.0, 51.2]], "symbols": "O O O Bi Bi Al Al O O O O O O Bi Bi Al Al O O O O O O Bi Bi Al Al O O O O O O Bi Bi Al Al O O O O O O Bi Bi Al Al O O O O O O Bi Bi Al Al O O O O O O Bi Bi Al Al O O O O O O Bi Bi Al Al O O O O O O Bi Bi Al Al O O O O O O Bi Bi Al Al O O O O O O Bi Bi Al Al O O O O O O Bi Bi Al Al O O O O O O Bi Bi Al Al O O O O O O Bi Bi Al Al O O O O O Ta Ta O O O O O O Ta Ta O O O O Ta Ta O O O O O O Ta Ta O O O O Ta Ta O O O O O O Ta Ta O O O O Ta Ta O O O O O O Ta Ta O O O O Ta Ta O O O O O O Ta Ta O O O O Ta Ta O O O O O O Ta Ta O O O O Ta Ta O O O O O O Ta Ta O O O O Ta Ta O O O O O O Ta Ta O O O O Ta Ta O O O O O O Ta Ta O O", "substrate_atoms": 140, "positions_from_the_learned_potential_A": [[4.18, 2.32, 6.85], [4.41, 5.78, 7.01], [3.05, 0.22, 7.91], [5.23, 0.1, 7.92], [5.24, 3.9, 7.74], [3.13, 5.96, 8.35], [3.12, 2.04, 8.31], [3.18, 4.07, 8.45], [4.57, 1.87, 9.39], [1.67, 6.19, 9.37], [4.43, 6.3, 9.57], [1.84, 2.04, 9.56], [0.49, 4.06, 10.58], [2.72, 3.9, 10.87], [2.72, 0.14, 10.88], [0.31, 2.13, 10.78], [0.37, 5.93, 10.79], [0.5, 0.27, 11.12], [1.93, 5.84, 12.0], [4.39, 2.37, 12.11], [1.7, 2.36, 12.19], [4.62, 5.86, 12.3], [3.15, 0.26, 13.28], [0.06, 0.04, 13.49], [0.1, 3.84, 13.49], [3.06, 5.91, 13.49], [3.02, 2.12, 13.49], [3.19, 4.06, 13.71], [4.58, 2.07, 14.68], [1.71, 6.17, 14.77], [4.41, 6.17, 14.9], [1.89, 2.07, 14.98], [0.5, 4.06, 15.95], [2.79, 3.84, 16.17], [2.76, 0.04, 16.17], [0.33, 2.12, 16.17], [0.37, 5.91, 16.17], [0.46, 0.26, 16.38], [1.92, 5.86, 17.36], [4.37, 2.37, 17.44], [1.68, 2.37, 17.57], [4.62, 5.86, 17.66], [3.15, 0.26, 18.63], [0.06, 0.04, 18.84], [0.1, 3.84, 18.84], [3.06, 5.91, 18.84], [3.02, 2.12, 18.84], [3.19, 4.06, 19.06], [4.62, 2.06, 20.03], [1.7, 6.15, 20.1], [4.41, 6.16, 20.23], [1.94, 2.07, 20.4], [0.52, 4.07, 21.23], [2.77, 3.91, 21.46], [2.68, 0.01, 21.82], [0.35, 2.12, 21.56], [0.38, 5.9, 21.49], [0.47, 0.28, 21.79], [1.91, 5.81, 22.73], [4.44, 2.57, 22.85], [1.65, 2.55, 23.04], [4.68, 5.8, 22.97], [3.0, 0.51, 24.15], [5.01, 15.18, 25.18], [0.06, 3.96, 24.3], [3.22, 6.0, 24.04], [3.11, 2.34, 24.12], [3.17, 4.23, 24.51], [4.43, 2.27, 25.46], [4.26, 6.62, 25.44], [4.25, 9.92, 6.85], [4.49, 13.38, 7.01], [3.12, 7.82, 7.91], [5.31, 7.69, 7.92], [5.31, 11.5, 7.74], [3.2, 13.56, 8.35], [3.19, 9.63, 8.31], [3.25, 11.66, 8.45], [4.64, 9.46, 9.39], [1.74, 13.78, 9.37], [4.51, 13.9, 9.57], [1.91, 9.63, 9.56], [0.56, 11.65, 10.58], [2.8, 11.49, 10.87], [2.79, 7.73, 10.88], [0.38, 9.72, 10.78], [0.44, 13.52, 10.79], [0.57, 7.86, 11.12], [2.0, 13.43, 12.0], [4.46, 9.96, 12.11], [1.77, 9.95, 12.19], [4.69, 13.46, 12.3], [3.23, 7.85, 13.28], [0.14, 7.64, 13.49], [0.17, 11.43, 13.49], [3.13, 13.51, 13.49], [3.1, 9.71, 13.49], [3.26, 11.65, 13.71], [4.65, 9.66, 14.68], [1.78, 13.76, 14.77], [4.48, 13.76, 14.9], [1.96, 9.66, 14.98], [0.57, 11.65, 15.95], [2.87, 11.43, 16.17], [2.83, 7.64, 16.17], [0.4, 9.71, 16.17], [0.44, 13.51, 16.17], [0.53, 7.85, 16.38], [2.0, 13.46, 17.36], [4.44, 9.96, 17.44], [1.75, 9.96, 17.57], [4.69, 13.46, 17.66], [3.23, 7.85, 18.63], [0.14, 7.64, 18.84], [0.17, 11.43, 18.84], [3.13, 13.51, 18.84], [3.1, 9.71, 18.84], [3.26, 11.65, 19.06], [4.7, 9.64, 19.92], [1.88, 13.67, 20.26], [4.55, 13.74, 20.21], [1.95, 9.68, 20.35], [0.53, 11.64, 21.33], [2.81, 11.61, 21.33], [2.85, 7.71, 21.41], [0.3, 9.74, 21.5], [0.34, 13.55, 21.64], [0.47, 7.84, 21.74], [1.82, 13.45, 22.97], [4.09, 9.88, 22.35], [1.38, 9.77, 23.1], [4.44, 13.38, 22.91], [2.92, 7.85, 23.78], [0.43, 7.74, 24.11], [0.48, 11.28, 24.49], [3.18, 13.0, 24.06], [3.2, 9.64, 23.84], [2.79, 11.31, 24.36], [4.71, 9.47, 24.84], [4.02, 13.22, 25.61], [3.63, 0.75, 44.35], [1.04, 11.12, 44.3], [5.22, 14.9, 43.59], [2.51, 12.17, 43.59], [1.3, 13.65, 43.74], [3.99, 13.41, 43.66], [2.44, 11.64, 41.78], [5.01, 0.24, 41.78], [0.56, 13.24, 40.42], [3.26, 13.84, 40.4], [2.07, 12.27, 40.02], [4.77, 14.8, 40.03], [3.85, 11.38, 39.26], [1.05, 0.53, 39.26], [2.21, 13.18, 38.12], [4.92, 13.9, 38.12], [3.99, 12.28, 37.35], [1.32, 14.8, 37.35], [5.48, 11.3, 36.96], [2.68, 0.6, 36.98], [0.91, 14.12, 35.61], [3.62, 12.97, 35.61], [4.3, 0.6, 34.26], [1.71, 11.29, 34.24], [0.55, 14.8, 33.87], [3.22, 12.28, 33.87], [2.33, 13.91, 33.1], [5.01, 13.18, 33.1], [0.53, 0.53, 31.97], [3.35, 11.39, 31.92], [2.48, 14.81, 31.26], [5.15, 12.28, 31.13], [3.97, 13.85, 30.81], [1.28, 13.28, 30.82], [4.93, 11.73, 29.33], [1.88, 0.36, 29.53], [3.13, 13.33, 28.18], [0.61, 13.68, 27.36], [4.54, 12.32, 27.52], [2.04, 14.91, 27.8], [0.82, 11.09, 26.69], [3.49, 0.42, 26.95], [3.73, 10.88, 44.35], [0.99, 6.06, 44.3], [5.17, 9.84, 43.59], [2.46, 7.1, 43.59], [1.25, 8.59, 43.74], [3.94, 8.35, 43.66], [2.39, 6.58, 41.78], [5.11, 10.37, 41.78], [0.52, 8.18, 40.42], [3.21, 8.78, 40.4], [2.02, 7.2, 40.02], [4.72, 9.73, 40.03], [3.8, 6.32, 39.26], [1.14, 10.65, 39.26], [2.16, 8.11, 38.12], [4.87, 8.84, 38.12], [3.94, 7.22, 37.35], [1.27, 9.74, 37.35], [5.43, 6.24, 36.96], [2.78, 10.73, 36.98], [0.86, 9.06, 35.61], [3.57, 7.91, 35.61], [4.4, 10.73, 34.26], [1.66, 6.23, 34.24], [0.5, 9.74, 33.87], [3.17, 7.22, 33.87], [2.28, 8.85, 33.1], [4.96, 8.12, 33.1], [0.65, 10.66, 31.94], [3.31, 6.33, 31.94], [2.42, 9.73, 31.22], [5.1, 7.2, 31.08], [3.94, 8.8, 30.81], [1.25, 8.18, 30.84], [4.83, 6.74, 29.32], [2.0, 10.3, 29.42], [3.16, 8.28, 27.47], [0.54, 8.52, 27.36], [4.62, 7.05, 27.31], [1.96, 9.78, 27.64], [0.99, 5.98, 26.79], [3.47, 10.85, 27.03], [3.68, 5.82, 44.35], [0.94, 1.0, 44.3], [5.12, 4.78, 43.59], [2.41, 2.04, 43.59], [1.2, 3.53, 43.74], [3.89, 3.28, 43.66], [2.34, 1.52, 41.78], [5.06, 5.3, 41.78], [0.47, 3.12, 40.42], [3.16, 3.71, 40.4], [1.97, 2.14, 40.02], [4.68, 4.67, 40.03], [3.76, 1.25, 39.26], [1.1, 5.59, 39.26], [2.11, 3.05, 38.12], [4.82, 3.78, 38.12], [3.89, 2.16, 37.35], [1.22, 4.68, 37.35], [5.38, 1.17, 36.96], [2.73, 5.67, 36.98], [0.81, 3.99, 35.61], [3.52, 2.85, 35.61], [4.35, 5.67, 34.26], [1.61, 1.17, 34.24], [0.45, 4.68, 33.87], [3.12, 2.16, 33.87], [2.23, 3.78, 33.1], [4.91, 3.06, 33.1], [0.58, 5.57, 31.97], [3.25, 1.26, 31.97], [2.38, 4.69, 31.27], [5.05, 2.16, 31.15], [3.87, 3.73, 30.78], [1.18, 3.11, 30.82], [4.65, 1.52, 29.41], [1.85, 5.39, 29.59], [2.83, 3.0, 27.68], [0.26, 3.6, 27.72], [4.51, 2.17, 27.59], [1.91, 4.74, 27.84], [0.74, 1.04, 26.98], [3.6, 5.43, 27.51]], "relaxed_positions_A": [[4.18, 2.32, 6.85], [4.41, 5.78, 7.01], [3.05, 0.22, 7.91], [5.23, 0.1, 7.92], [5.24, 3.9, 7.74], [3.13, 5.96, 8.35], [3.12, 2.04, 8.31], [3.18, 4.07, 8.45], [4.57, 1.87, 9.39], [1.67, 6.19, 9.37], [4.43, 6.3, 9.57], [1.84, 2.04, 9.56], [0.49, 4.06, 10.58], [2.72, 3.9, 10.87], [2.72, 0.14, 10.88], [0.31, 2.13, 10.78], [0.37, 5.93, 10.79], [0.5, 0.27, 11.12], [1.93, 5.84, 12.0], [4.39, 2.37, 12.11], [1.7, 2.36, 12.19], [4.62, 5.86, 12.3], [3.15, 0.26, 13.28], [0.06, 0.04, 13.49], [0.1, 3.84, 13.49], [3.06, 5.91, 13.49], [3.02, 2.12, 13.49], [3.19, 4.06, 13.71], [4.58, 2.07, 14.68], [1.71, 6.17, 14.77], [4.41, 6.17, 14.9], [1.89, 2.07, 14.98], [0.5, 4.06, 15.95], [2.79, 3.84, 16.17], [2.76, 0.04, 16.17], [0.33, 2.12, 16.17], [0.37, 5.91, 16.17], [0.46, 0.26, 16.38], [1.92, 5.86, 17.36], [4.37, 2.37, 17.44], [1.68, 2.37, 17.57], [4.62, 5.86, 17.66], [3.15, 0.26, 18.63], [0.06, 0.04, 18.84], [0.1, 3.84, 18.84], [3.06, 5.91, 18.84], [3.02, 2.12, 18.84], [3.19, 4.06, 19.06], [4.63, 2.07, 20.03], [1.71, 6.17, 20.11], [4.41, 6.17, 20.23], [1.95, 2.07, 20.41], [0.52, 4.07, 21.22], [2.77, 3.91, 21.46], [2.67, 0.02, 21.82], [0.34, 2.13, 21.57], [0.38, 5.9, 21.5], [0.47, 0.29, 21.8], [1.9, 5.8, 22.74], [4.42, 2.59, 22.85], [1.65, 2.56, 23.06], [4.66, 5.8, 22.98], [3.0, 0.52, 24.16], [5.02, 15.17, 25.16], [0.07, 3.97, 24.3], [3.21, 6.0, 24.05], [3.11, 2.35, 24.13], [3.16, 4.23, 24.53], [4.46, 2.27, 25.45], [4.25, 6.63, 25.45], [4.25, 9.92, 6.85], [4.49, 13.38, 7.01], [3.12, 7.82, 7.91], [5.31, 7.69, 7.92], [5.31, 11.5, 7.74], [3.2, 13.56, 8.35], [3.19, 9.63, 8.31], [3.25, 11.66, 8.45], [4.64, 9.46, 9.39], [1.74, 13.78, 9.37], [4.51, 13.9, 9.57], [1.91, 9.63, 9.56], [0.56, 11.65, 10.58], [2.8, 11.49, 10.87], [2.79, 7.73, 10.88], [0.38, 9.72, 10.78], [0.44, 13.52, 10.79], [0.57, 7.86, 11.12], [2.0, 13.43, 12.0], [4.46, 9.96, 12.11], [1.77, 9.95, 12.19], [4.69, 13.46, 12.3], [3.23, 7.85, 13.28], [0.14, 7.64, 13.49], [0.17, 11.43, 13.49], [3.13, 13.51, 13.49], [3.1, 9.71, 13.49], [3.26, 11.65, 13.71], [4.65, 9.66, 14.68], [1.78, 13.76, 14.77], [4.48, 13.76, 14.9], [1.96, 9.66, 14.98], [0.57, 11.65, 15.95], [2.87, 11.43, 16.17], [2.83, 7.64, 16.17], [0.4, 9.71, 16.17], [0.44, 13.51, 16.17], [0.53, 7.85, 16.38], [2.0, 13.46, 17.36], [4.44, 9.96, 17.44], [1.75, 9.96, 17.57], [4.69, 13.46, 17.66], [3.23, 7.85, 18.63], [0.14, 7.64, 18.84], [0.17, 11.43, 18.84], [3.13, 13.51, 18.84], [3.1, 9.71, 18.84], [3.26, 11.65, 19.06], [4.7, 9.64, 19.92], [1.89, 13.67, 20.27], [4.56, 13.74, 20.21], [1.96, 9.67, 20.36], [0.53, 11.63, 21.33], [2.81, 11.61, 21.33], [2.85, 7.71, 21.42], [0.3, 9.74, 21.51], [0.34, 13.55, 21.66], [0.47, 7.84, 21.75], [1.81, 13.46, 22.98], [4.08, 9.88, 22.35], [1.38, 9.78, 23.1], [4.44, 13.38, 22.92], [2.91, 7.85, 23.8], [0.43, 7.74, 24.11], [0.47, 11.28, 24.49], [3.17, 13.0, 24.07], [3.21, 9.64, 23.85], [2.78, 11.31, 24.37], [4.72, 9.47, 24.85], [4.02, 13.23, 25.62], [3.64, 0.75, 44.35], [1.05, 11.12, 44.29], [5.23, 14.9, 43.59], [2.52, 12.16, 43.59], [1.31, 13.65, 43.74], [4.0, 13.41, 43.66], [2.44, 11.64, 41.77], [5.02, 0.24, 41.77], [0.57, 13.24, 40.41], [3.27, 13.83, 40.4], [2.07, 12.26, 40.02], [4.78, 14.79, 40.02], [3.86, 11.37, 39.26], [1.06, 0.52, 39.25], [2.22, 13.17, 38.12], [4.93, 13.9, 38.12], [4.0, 12.28, 37.34], [1.33, 14.8, 37.35], [5.49, 11.3, 36.96], [2.69, 0.6, 36.97], [0.92, 14.12, 35.61], [3.63, 12.97, 35.6], [4.31, 0.6, 34.26], [1.72, 11.29, 34.24], [0.56, 14.8, 33.87], [3.23, 12.28, 33.87], [2.34, 13.91, 33.1], [5.02, 13.18, 33.09], [0.53, 0.52, 31.96], [3.35, 11.39, 31.92], [2.47, 14.82, 31.25], [5.15, 12.27, 31.13], [3.97, 13.85, 30.81], [1.27, 13.28, 30.82], [4.93, 11.72, 29.33], [1.9, 0.38, 29.52], [3.15, 13.34, 28.2], [0.63, 13.66, 27.36], [4.55, 12.32, 27.53], [2.05, 14.9, 27.8], [0.83, 11.09, 26.68], [3.5, 0.41, 26.94], [3.74, 10.88, 44.35], [1.0, 6.06, 44.29], [5.18, 9.84, 43.59], [2.47, 7.1, 43.59], [1.26, 8.59, 43.74], [3.95, 8.34, 43.66], [2.4, 6.58, 41.77], [5.12, 10.36, 41.77], [0.53, 8.18, 40.41], [3.22, 8.77, 40.4], [2.03, 7.2, 40.02], [4.73, 9.73, 40.02], [3.81, 6.31, 39.26], [1.15, 10.65, 39.25], [2.17, 8.11, 38.12], [4.88, 8.84, 38.12], [3.95, 7.22, 37.34], [1.28, 9.74, 37.35], [5.44, 6.23, 36.96], [2.79, 10.73, 36.97], [0.87, 9.05, 35.61], [3.58, 7.9, 35.6], [4.41, 10.73, 34.26], [1.67, 6.23, 34.24], [0.51, 9.74, 33.87], [3.18, 7.22, 33.87], [2.29, 8.84, 33.1], [4.97, 8.12, 33.09], [0.64, 10.66, 31.94], [3.31, 6.32, 31.93], [2.42, 9.73, 31.22], [5.1, 7.2, 31.08], [3.94, 8.79, 30.81], [1.25, 8.18, 30.84], [4.85, 6.74, 29.31], [2.0, 10.32, 29.42], [3.19, 8.29, 27.49], [0.57, 8.51, 27.33], [4.64, 7.04, 27.32], [1.98, 9.78, 27.65], [1.0, 5.96, 26.77], [3.48, 10.85, 27.03], [3.69, 5.81, 44.35], [0.95, 1.0, 44.29], [5.13, 4.78, 43.59], [2.42, 2.04, 43.59], [1.21, 3.53, 43.74], [3.9, 3.28, 43.66], [2.35, 1.51, 41.77], [5.07, 5.3, 41.77], [0.48, 3.11, 40.41], [3.17, 3.71, 40.4], [1.98, 2.14, 40.02], [4.68, 4.67, 40.02], [3.76, 1.25, 39.26], [1.11, 5.58, 39.25], [2.12, 3.05, 38.12], [4.83, 3.78, 38.12], [3.9, 2.15, 37.34], [1.23, 4.68, 37.35], [5.39, 1.17, 36.96], [2.74, 5.66, 36.97], [0.82, 3.99, 35.61], [3.53, 2.84, 35.6], [4.36, 5.66, 34.26], [1.62, 1.16, 34.24], [0.46, 4.68, 33.87], [3.13, 2.16, 33.87], [2.24, 3.78, 33.1], [4.92, 3.05, 33.09], [0.58, 5.57, 31.96], [3.25, 1.26, 31.96], [2.37, 4.69, 31.26], [5.04, 2.15, 31.15], [3.87, 3.72, 30.78], [1.18, 3.11, 30.81], [4.65, 1.52, 29.4], [1.86, 5.4, 29.58], [2.84, 2.99, 27.66], [0.27, 3.6, 27.73], [4.52, 2.16, 27.58], [1.93, 4.73, 27.83], [0.74, 1.02, 26.98], [3.62, 5.42, 27.53]], "largest_force_eV_per_A": 0.052}, "notes_on_the_results": {"warnings": ["BiAlO₃'s bare levels, and so the dipole, are those of its partly filled plane, and may be far from a real surface's. So may the line-up, where the crystals hardly bond.", "The comparison with measurements had no search of the whole zone, and took every spin–orbit shift from r²SCAN, so it doesn't test how the edges of BiAlO₃ are found here.", "Another pair of endings ties with the first, in this ranking or in the potential's alone, so its values could have come first."], "why_null": "Values of bare_ionisation_energy_eV, bare_electron_affinity_eV, work_of_separation_J_per_m2, interface_dipole_eV and other_endings that aren't known to be sound are left out."}, "run_times": ["structure search with the learned potential PET-MAD and D3 (266 atoms): 1,887 s on 16 vCPUs (Intel Xeon).", "r²SCAN+rVV10 potentials and edges of a bulk crystal in our DFT code, 2 runs (10 to 14 atoms): 5 to 9 s each on 16 vCPUs (AMD EPYC, Intel Xeon).", "HSE06 band edges of a bulk crystal in our DFT code, 2 runs (10 to 14 atoms): 10 s each on 16 vCPUs (AMD EPYC).", "r²SCAN+rVV10 relaxation of a slab in our DFT code, 7 runs (126 to 266 atoms): 156 to 886 s each on 16 vCPUs (AMD EPYC, Intel Xeon).", "r²SCAN+rVV10 single point of a slab in our DFT code, 7 runs (126 to 266 atoms): 81 to 531 s each on 16 vCPUs (AMD EPYC, Intel Xeon).", "HSE06 band edges of BiAlO₃, at listed points and over the zone, in our DFT code (10 atoms): 27 s on 16 vCPUs (AMD EPYC).", "HSE06 band edges of BiAlO₃ over the zone, without and with spin–orbit coupling, each started from r²SCAN, in our DFT code (10 atoms): 549 s on 16 vCPUs (Intel Xeon).", "HSE06 band edges of Ta₂O₅, at listed points and over the zone, in our DFT code (14 atoms): 20 s on 16 vCPUs (AMD EPYC)."]}